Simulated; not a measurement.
{"formula": "K4GaBr7", "space_group": "C2", "property": "Bader charges", "method": {"name": "r²SCAN+rVV10, with Bader's analysis of the density", "program": "our DFT code", "known_error": "In our tests on over 100 crystals, our DFT code's and VASP's mean charges of an element differed by 0.01 e in the median, and by about 0.3 e at most, in perchlorates, where our DFT code's match a calculation with all the electrons."}, "notes": ["Sites are numbered by element in the order of the structure's list, and are given only where an element's atoms differ by 0.05 e or more.", "A Bader charge is not an oxidation state: in a salt it's usually smaller, and in an alloy it also counts how the atoms share the space.", "Our own script averages the atoms' charges, and gives any maximum of the density on a bond between two like atoms of a non-metal or metalloid to those atoms.", "The remaining notes are on the crystal's structure and ground state.", "The gap of a halide in r²SCAN+rVV10 is typically 25 to 35% too narrow, by our tests."], "values": {"mean_charges_e": {"K": 0.85, "Ga": 1.41, "Br": -0.69}, "charges_of_unlike_sites_e": {"Br1": -0.55, "Br2": -0.75, "Br3": -0.83, "Br4": -0.55}, "mean_basin_volumes_Å3": {"K": 22.3, "Ga": 12.2, "Br": 42.1}}, "structure": {"cell": {"a": 14.254, "b": 6.56, "c": 9.858, "beta": 114.35}, "sites": [["K", "4c", 0.1094, 0, 0.7836], ["K", "4c", 0.1426, 0.4882, 0.4888], ["Ga", "2a", 0, 0.5, 0], ["Br", "2a", 0, 0.8535, 0], ["Br", "4c", 0.0855, 0.4977, 0.7892], ["Br", "4c", 0.1269, 0.9851, 0.4705], ["Br", "4c", 0.1463, 0.329, 0.1621]], "relaxed_in": "r²SCAN+rVV10", "starting_structure": "a guess, made by putting other elements into a known structure and scaling its cell"}, "ground_state": {"method": "r²SCAN+rVV10", "program": "our DFT code", "energy_above_hull_meV_per_atom": 79, "magnetic_order": "none"}, "notes_on_the_results": {"notes": ["The basins leave out 6% of the cell, where the density is under 0.001 electrons per bohr³."]}, "run_times": {"this_property": ["Our DFT code, r²SCAN+rVV10 single point with Bader charges (12 atoms, 100 k-points): 27 s on 16 vCPUs (Intel Xeon)."]}}